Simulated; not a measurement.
{"material": "P6₃mc AlN(10-10) on R-3m CuGaO₂(11-20)", "family": "junctions of semiconductors and insulators", "design": {"substrate": "CuGaO2", "film": "AlN", "fit": 1}, "method": "One abrupt interface between two stoichiometric slabs in vacuum, at 0 K, with the film strained to the substrate. Indices are on the axes of each space group's standard setting. Each crystal was relaxed beforehand in r²SCAN+rVV10 in VASP. The learned potential PET-MAD ranked its faces and endings, and with D3 chose the arrangement, and but for magnetic metals and some other magnets set the film's thinning and inner displacements and each slab's far face, which DFT holds as they are. r²SCAN+rVV10 in our DFT code (PAW, 480 eV, dipole correction) relaxed up to 6 Å on each side of the interface, and the same atoms of each slab alone, for up to three pairs of endings. The values are those of the pair with the highest work of separation less the cost of its two cuts, which is the potential's less what the bare slabs gain in DFT. Band edges are those of the unstrained bulk crystals in HSE06, plus any spin–orbit shift from r²SCAN in VASP, lined up by the atoms' potentials in each slab's middle, and followed to the interface along any field there.", "check_against_measurements": {"summary": "The valence offsets were compared with published measurements on 103 pairs, whatever face was measured, and the conduction offsets on 40, many of them derived from measured gaps. They were 0.91 and 0.93 eV off (root mean square). Half of the valence offsets were within 0.38 eV, but 19 missed by over 1 eV, and the worst by 3.9 eV. Sorted afterwards, those with a face that is said to be made neutral by a partly filled plane, or with a warning of a field, did no better than predicting no change, and those with a gap of over 6 eV were about 1.2 eV off. The work and the dipole are unchecked. About a fifth of the library was added after this comparison: most of its magnets, ordered alloys and semimetals, every crystal of over 24 atoms, and those with Pr, Nd or a noble gas.", "properties": {"valence offset": {"bar": "missed, with a mean error in a change of 0.92 eV, against a bar of 0.35 and 1.76 for predicting no change", "least_change_taken_as_resolved": "0.95 eV"}, "conduction offset": {"bar": "missed, with a mean error in a change of 0.70 eV, against a bar of 0.35 and 1.42 for predicting no change", "least_change_taken_as_resolved": "0.95 eV"}}}, "known_limit": "Our DFT code often warns that a k-mesh, which is shifted off Γ, lacks the crystal's symmetry. For 107 bulk crystals with that warning, the HSE06 gaps were within 0.1 eV of VASP's. Its effect on the slabs is untested.", "warnings": ["Nothing tests how far the two crystals would react in time, or whether this interface could be grown. Other faces, endings or oxygen contents can give very different values."], "substrate": {"formula": "CuGaO2", "space_group": "R-3m", "lattice_lengths_A": [2.96, 2.96, 17.18], "face": "(11-20)", "cells_in_the_ending": 1, "outer_planes_before_relaxing": "CuGaO₂, CuGaO₂ at 1.5 Å, CuGaO₂ at 3.0 Å", "on_the_relaxed_bare_face": "each element's outermost atom lies at a depth of 0.0 Å for O, 0.1 Å for Cu and 0.2 Å for Ga", "hse06_gap_eV": 2.44, "r2scan_rvv10_gap_without_spin_orbit_coupling_eV": 1.27, "spin_orbit_coupling_included": true, "bare_ionisation_energy_eV": 5.54, "bare_electron_affinity_eV": 3.1}, "film": {"formula": "AlN", "space_group": "P6_3mc", "lattice_lengths_A": [3.102, 3.102, 4.972], "face": "(10-10)", "cells_in_the_ending": 1, "outer_planes_before_relaxing": "AlN, AlN at 0.9 Å, AlN at 2.7 Å", "on_the_relaxed_bare_face": "each element's outermost atom lies at a depth of 0.0 Å for N and 0.2 Å for Al", "note": "The lattice lengths are the unstrained crystal's, and the bare levels the strained film's.", "hse06_gap_eV": 5.64, "r2scan_rvv10_gap_without_spin_orbit_coupling_eV": 4.88, "spin_orbit_coupling_included": false, "bare_ionisation_energy_eV": 6.8, "bare_electron_affinity_eV": 1.16}, "fit": "4 cells of AlN(10-10) on 2 of CuGaO₂(11-20), with [1-210] along [1-10-1], in 58.7 Å² and 232 atoms; the film is strained by −1.2% and −3.7% in the plane and +1.6% along its normal", "values": {"valence_offset_eV": -0.32, "conduction_offset_eV": 2.89, "work_of_separation_J_per_m2": 3.16, "shortest_distance_across_A": 1.82, "interface_dipole_eV": 0.94, "alignment": "straddling (type I), with the lower conduction edge in CuGaO₂ and the higher valence edge in CuGaO₂"}, "standard_errors": {}, "definitions": {"valence_offset_eV": "The film's valence edge less the substrate's.", "conduction_offset_eV": "The film's conduction edge less the substrate's.", "work_of_separation_J_per_m2": "The energy to part the interface into two relaxed slabs, with the film still strained.", "shortest_distance_across_A": "The shortest distance between an atom of the substrate and one of the film.", "interface_dipole_eV": "How far joining raises the film's levels against the substrate's, from where a common vacuum level puts them."}, "search": ["the learned potential PET-MAD, with D3's dispersion, relaxed 32 placings, and has a work of separation of 3.20 J/m² for this one", "CuGaO₂ ends, before relaxing and in one cell of its face, in CuGaO₂, CuGaO₂ at 1.5 Å, CuGaO₂ at 3.0 Å", "AlN ends, before relaxing and in one cell of its face, in AlN, AlN at 0.9 Å, AlN at 2.7 Å"], "other_endings": [], "bonding": "shortest distance across 1.82 Å (Al–O, the film's atom first); contacts within 1.17 times their covalent radii and 0.7 Å of both atoms' shortest: Al–O 6.8 per nm² at 1.82–1.96 Å, N–Ga 5.1 per nm² at 1.85–2.10 Å, Al–Cu 3.4 per nm² at 2.51–2.55 Å, Al–Ga 1.7 per nm² at 2.60 Å", "structure": {"cell_A": [[1.709, 5.727, 0.0], [-10.254, 0.0, 0.0], [0.0, 0.0, 53.76]], "symbols": "Cu Ga O O Cu Ga O O Cu Ga O O Cu Ga O O Cu Ga O O Cu Ga O O Cu Ga O O Cu Ga O O Cu Ga O O Cu Ga O O Cu Ga O O Cu Ga O O Cu Ga O O Cu Ga O O Cu Ga O O Cu Ga O O Cu Ga O O Cu Ga O O Cu Ga O O Cu Ga O O Cu Ga O O Cu Ga O O Cu Ga O O Cu Ga O O Cu Ga O O Cu Ga O O Cu Ga O O Cu Ga O O Cu Ga O O Cu Ga O O Al N Al N Al N Al N Al N Al N Al N Al N Al N Al N Al N Al N Al N Al N Al N Al N Al N Al N Al N Al N Al N Al N Al N Al N Al N Al N Al N Al N Al N Al N Al N Al N Al N Al N Al N Al N Al N Al N Al N Al N Al N Al N Al N Al N Al N Al N Al N Al N Al N Al N Al N Al N Al N Al N Al N Al N", "substrate_atoms": 120, "positions_from_the_learned_potential_A": [[-3.42, 5.72, 7.21], [-1.71, 2.86, 7.27], [-3.24, 3.86, 7.07], [-0.18, 1.85, 7.08], [-0.86, 5.72, 8.69], [-4.27, 2.86, 8.44], [-0.8, 3.89, 8.61], [-2.62, 1.83, 8.61], [-3.41, 5.72, 10.05], [-1.71, 2.86, 10.09], [-3.4, 3.87, 10.03], [-0.01, 1.86, 10.04], [-0.85, 5.73, 11.54], [-4.27, 2.86, 11.5], [-0.85, 3.88, 11.54], [-2.57, 1.85, 11.54], [-5.13, 0.0, 13.0], [-1.71, 2.86, 13.0], [-3.42, 3.88, 13.0], [0.0, 1.85, 13.0], [-2.56, 0.0, 14.48], [-4.27, 2.86, 14.48], [-0.85, 3.88, 14.48], [-2.56, 1.85, 14.48], [-5.13, 0.0, 15.96], [-1.71, 2.86, 15.96], [-3.42, 3.88, 15.96], [0.0, 1.85, 15.96], [-2.56, 0.0, 17.44], [-4.27, 2.86, 17.44], [-0.85, 3.88, 17.44], [-2.56, 1.85, 17.44], [-5.13, 0.0, 18.92], [-1.71, 2.86, 18.92], [-3.42, 3.88, 18.92], [0.0, 1.85, 18.92], [-2.56, 0.0, 20.4], [-4.27, 2.86, 20.4], [-0.85, 3.88, 20.4], [-2.56, 1.85, 20.4], [-5.13, 0.0, 21.88], [-1.71, 2.86, 21.88], [-3.42, 3.88, 21.88], [0.0, 1.85, 21.88], [-2.56, 0.0, 23.36], [-4.27, 2.87, 23.35], [-0.85, 3.88, 23.36], [-2.56, 1.86, 23.36], [-5.1, 0.04, 24.74], [-1.71, 2.87, 24.85], [-3.42, 3.91, 24.81], [-0.01, 1.81, 24.79], [-2.52, 0.0, 26.27], [-4.23, 2.97, 26.34], [-0.84, 3.84, 26.32], [-2.56, 1.9, 26.33], [-4.89, 0.1, 27.23], [-1.74, 2.86, 27.89], [-3.44, 4.07, 27.76], [0.0, 1.61, 27.68], [-8.54, 5.72, 7.21], [-6.84, 2.86, 7.27], [-8.36, 3.86, 7.07], [-5.31, 1.85, 7.08], [-5.98, 5.72, 8.69], [-9.4, 2.86, 8.44], [-5.92, 3.89, 8.61], [-7.75, 1.83, 8.61], [-8.54, 5.72, 10.05], [-6.84, 2.86, 10.09], [-8.53, 3.87, 10.03], [-5.14, 1.86, 10.04], [-5.98, 5.73, 11.54], [0.85, 2.86, 11.5], [-5.98, 3.88, 11.54], [-7.69, 1.85, 11.54], [-10.25, 0.0, 13.0], [-6.84, 2.86, 13.0], [-8.54, 3.88, 13.0], [-5.13, 1.85, 13.0], [-7.69, 0.0, 14.48], [-9.4, 2.86, 14.48], [-5.98, 3.88, 14.48], [-7.69, 1.85, 14.48], [-10.25, 0.0, 15.96], [-6.84, 2.86, 15.96], [-8.54, 3.88, 15.96], [-5.13, 1.85, 15.96], [-7.69, 0.0, 17.44], [-9.4, 2.86, 17.44], [-5.98, 3.88, 17.44], [-7.69, 1.85, 17.44], [-10.25, 0.0, 18.92], [-6.84, 2.86, 18.92], [-8.54, 3.88, 18.92], [-5.13, 1.85, 18.92], [-7.69, 0.0, 20.4], [-9.4, 2.86, 20.4], [-5.98, 3.88, 20.4], [-7.69, 1.85, 20.4], [-10.25, 0.0, 21.88], [-6.84, 2.86, 21.88], [-8.54, 3.88, 21.88], [-5.13, 1.85, 21.88], [-5.98, 5.73, 23.33], [0.85, 2.86, 23.35], [-5.99, 3.88, 23.35], [-7.69, 1.85, 23.35], [1.69, 5.69, 24.73], [-6.83, 2.85, 24.82], [-8.55, 3.83, 24.84], [-5.12, 1.89, 24.83], [-5.99, 5.71, 26.43], [0.8, 2.74, 26.33], [-6.01, 3.87, 26.34], [-7.67, 1.83, 26.31], [-8.55, 5.53, 27.22], [-6.88, 2.85, 27.72], [-8.67, 3.75, 27.78], [-4.98, 1.88, 27.7], [-2.2, 2.94, 46.46], [-3.86, 3.44, 46.69], [-3.98, 5.04, 45.85], [-5.77, 5.59, 45.76], [-1.67, 4.34, 43.93], [-3.45, 4.88, 43.98], [-5.28, 0.75, 43.05], [-7.07, 1.3, 43.03], [-2.08, 2.9, 41.24], [-3.88, 3.45, 41.26], [-4.0, 5.05, 40.31], [-5.8, 5.6, 40.3], [-1.65, 4.33, 38.52], [-3.45, 4.88, 38.53], [-5.29, 0.75, 37.59], [-7.08, 1.3, 37.57], [-2.08, 2.9, 35.79], [-3.88, 3.45, 35.8], [-4.0, 5.05, 34.86], [-5.8, 5.6, 34.85], [-1.65, 4.34, 33.07], [-3.45, 4.86, 33.08], [-5.28, 0.71, 32.12], [-7.07, 1.29, 32.12], [-2.1, 2.91, 30.47], [-3.9, 3.37, 30.42], [-4.09, 4.91, 29.41], [-5.78, 5.58, 29.35], [-7.76, 1.5, 46.46], [-9.42, 2.01, 46.69], [0.72, 3.61, 45.85], [-1.07, 4.16, 45.76], [-7.22, 2.9, 43.93], [-9.01, 3.45, 43.98], [1.13, 5.04, 43.05], [-0.67, 5.59, 43.03], [-7.64, 1.47, 41.24], [-9.43, 2.02, 41.26], [0.7, 3.62, 40.31], [-1.1, 4.16, 40.3], [-7.21, 2.9, 38.52], [-9.0, 3.45, 38.53], [1.12, 5.05, 37.59], [-0.67, 5.6, 37.57], [-7.64, 1.47, 35.79], [-9.43, 2.02, 35.8], [0.7, 3.62, 34.86], [-1.1, 4.16, 34.85], [-7.21, 2.9, 33.06], [-8.99, 3.48, 33.08], [1.12, 5.08, 32.13], [-0.69, 5.6, 32.06], [-7.63, 1.41, 30.33], [-9.38, 2.08, 30.38], [0.76, 3.67, 29.45], [-1.06, 4.05, 29.37], [-3.06, 0.07, 46.46], [-4.72, 0.58, 46.69], [-4.84, 2.18, 45.85], [-6.63, 2.73, 45.76], [-2.52, 1.47, 43.93], [-4.31, 2.02, 43.98], [-4.42, 3.61, 43.05], [-6.22, 4.16, 43.03], [-2.94, 0.04, 41.24], [-4.73, 0.59, 41.26], [-4.86, 2.18, 40.31], [-6.65, 2.73, 40.3], [-2.51, 1.47, 38.52], [-4.3, 2.02, 38.53], [-4.43, 3.62, 37.59], [-6.23, 4.16, 37.57], [-2.94, 0.04, 35.79], [-4.73, 0.59, 35.8], [-4.86, 2.18, 34.86], [-6.65, 2.73, 34.85], [-2.52, 1.45, 33.06], [-4.31, 1.99, 33.08], [-4.47, 3.6, 32.17], [-6.24, 4.18, 32.13], [-2.93, 0.0, 30.2], [-4.74, 0.46, 30.31], [-4.87, 2.1, 29.51], [-6.63, 2.75, 29.54], [-6.9, 4.37, 46.46], [-8.56, 4.88, 46.69], [-0.14, 0.74, 45.85], [-1.93, 1.29, 45.76], [-8.08, 0.04, 43.93], [-9.86, 0.59, 43.98], [0.28, 2.18, 43.05], [-1.52, 2.73, 43.03], [-6.78, 4.33, 41.24], [-8.58, 4.88, 41.26], [-0.16, 0.75, 40.31], [-1.95, 1.3, 40.3], [-8.06, 0.04, 38.52], [-9.86, 0.59, 38.53], [0.27, 2.18, 37.59], [-1.53, 2.73, 37.57], [-6.78, 4.33, 35.79], [-8.58, 4.88, 35.8], [-0.16, 0.75, 34.86], [-1.95, 1.3, 34.85], [-8.06, 0.04, 33.07], [-9.85, 0.6, 33.08], [0.29, 2.21, 32.16], [-1.5, 2.73, 32.19], [-6.78, 4.42, 30.33], [-8.57, 5.01, 30.32], [-0.21, 0.93, 29.45], [-2.02, 1.41, 29.38]], "relaxed_positions_A": [[-3.42, 5.72, 7.21], [-1.71, 2.86, 7.27], [-3.24, 3.86, 7.07], [-0.18, 1.85, 7.08], [-0.86, 5.72, 8.69], [-4.27, 2.86, 8.44], [-0.8, 3.89, 8.61], [-2.62, 1.83, 8.61], [-3.41, 5.72, 10.05], [-1.71, 2.86, 10.09], [-3.4, 3.87, 10.03], [-0.01, 1.86, 10.04], [-0.85, 5.73, 11.54], [-4.27, 2.86, 11.5], [-0.85, 3.88, 11.54], [-2.57, 1.85, 11.54], [-5.13, 0.0, 13.0], [-1.71, 2.86, 13.0], [-3.42, 3.88, 13.0], [0.0, 1.85, 13.0], [-2.56, 0.0, 14.48], [-4.27, 2.86, 14.48], [-0.85, 3.88, 14.48], [-2.56, 1.85, 14.48], [-5.13, 0.0, 15.96], [-1.71, 2.86, 15.96], [-3.42, 3.88, 15.96], [0.0, 1.85, 15.96], [-2.56, 0.0, 17.44], [-4.27, 2.86, 17.44], [-0.85, 3.88, 17.44], [-2.56, 1.85, 17.44], [-5.13, 0.0, 18.92], [-1.71, 2.86, 18.92], [-3.42, 3.88, 18.92], [0.0, 1.85, 18.92], [-2.56, 0.0, 20.4], [-4.27, 2.86, 20.4], [-0.85, 3.88, 20.4], [-2.56, 1.85, 20.4], [-5.13, 0.0, 21.88], [-1.71, 2.86, 21.88], [-3.42, 3.88, 21.88], [0.0, 1.85, 21.88], [-2.56, 0.0, 23.36], [-4.27, 2.87, 23.36], [-0.86, 3.88, 23.35], [-2.56, 1.86, 23.36], [-5.11, 0.04, 24.72], [-1.71, 2.87, 24.85], [-3.42, 3.91, 24.81], [-0.01, 1.82, 24.79], [-2.52, 0.0, 26.25], [-4.23, 2.96, 26.34], [-0.84, 3.85, 26.32], [-2.56, 1.89, 26.32], [-4.91, 0.09, 27.2], [-1.74, 2.85, 27.89], [-3.44, 4.06, 27.76], [0.0, 1.62, 27.68], [-8.54, 5.72, 7.21], [-6.84, 2.86, 7.27], [-8.36, 3.86, 7.07], [-5.31, 1.85, 7.08], [-5.98, 5.72, 8.69], [-9.4, 2.86, 8.44], [-5.92, 3.89, 8.61], [-7.75, 1.83, 8.61], [-8.54, 5.72, 10.05], [-6.84, 2.86, 10.09], [-8.53, 3.87, 10.03], [-5.14, 1.86, 10.04], [-5.98, 5.73, 11.54], [0.85, 2.86, 11.5], [-5.98, 3.88, 11.54], [-7.69, 1.85, 11.54], [-10.25, 0.0, 13.0], [-6.84, 2.86, 13.0], [-8.54, 3.88, 13.0], [-5.13, 1.85, 13.0], [-7.69, 0.0, 14.48], [-9.4, 2.86, 14.48], [-5.98, 3.88, 14.48], [-7.69, 1.85, 14.48], [-10.25, 0.0, 15.96], [-6.84, 2.86, 15.96], [-8.54, 3.88, 15.96], [-5.13, 1.85, 15.96], [-7.69, 0.0, 17.44], [-9.4, 2.86, 17.44], [-5.98, 3.88, 17.44], [-7.69, 1.85, 17.44], [-10.25, 0.0, 18.92], [-6.84, 2.86, 18.92], [-8.54, 3.88, 18.92], [-5.13, 1.85, 18.92], [-7.69, 0.0, 20.4], [-9.4, 2.86, 20.4], [-5.98, 3.88, 20.4], [-7.69, 1.85, 20.4], [-10.25, 0.0, 21.88], [-6.84, 2.86, 21.88], [-8.54, 3.88, 21.88], [-5.13, 1.85, 21.88], [-5.98, 5.73, 23.35], [0.85, 2.86, 23.35], [-5.99, 3.88, 23.35], [-7.69, 1.85, 23.34], [1.68, 5.69, 24.71], [-6.83, 2.86, 24.82], [-8.55, 3.84, 24.84], [-5.12, 1.89, 24.82], [-5.98, 5.71, 26.36], [0.8, 2.74, 26.32], [-6.02, 3.87, 26.33], [-7.68, 1.82, 26.3], [-8.55, 5.54, 27.2], [-6.88, 2.84, 27.72], [-8.66, 3.76, 27.78], [-4.99, 1.87, 27.7], [-2.2, 2.93, 46.49], [-3.86, 3.44, 46.71], [-3.98, 5.04, 45.87], [-5.77, 5.59, 45.78], [-1.67, 4.33, 43.95], [-3.45, 4.88, 44.01], [-5.28, 0.75, 43.07], [-7.07, 1.3, 43.05], [-2.08, 2.9, 41.27], [-3.88, 3.45, 41.28], [-4.0, 5.05, 40.34], [-5.8, 5.59, 40.33], [-1.65, 4.33, 38.54], [-3.45, 4.88, 38.55], [-5.29, 0.75, 37.61], [-7.08, 1.3, 37.6], [-2.08, 2.9, 35.81], [-3.88, 3.45, 35.83], [-4.0, 5.05, 34.88], [-5.8, 5.59, 34.87], [-1.65, 4.34, 33.08], [-3.45, 4.85, 33.1], [-5.28, 0.71, 32.13], [-7.07, 1.29, 32.14], [-2.09, 2.9, 30.47], [-3.89, 3.37, 30.43], [-4.08, 4.91, 29.41], [-5.77, 5.58, 29.37], [-7.76, 1.5, 46.49], [-9.42, 2.01, 46.71], [0.72, 3.61, 45.87], [-1.07, 4.16, 45.78], [-7.22, 2.9, 43.95], [-9.0, 3.45, 44.01], [1.13, 5.04, 43.07], [-0.67, 5.59, 43.05], [-7.64, 1.47, 41.27], [-9.43, 2.02, 41.28], [0.7, 3.61, 40.34], [-1.1, 4.16, 40.33], [-7.21, 2.9, 38.54], [-9.0, 3.45, 38.55], [1.12, 5.05, 37.61], [-0.67, 5.59, 37.6], [-7.64, 1.47, 35.81], [-9.43, 2.02, 35.83], [0.7, 3.61, 34.88], [-1.1, 4.16, 34.87], [-7.21, 2.9, 33.08], [-8.99, 3.48, 33.1], [1.12, 5.08, 32.14], [-0.69, 5.59, 32.08], [-7.63, 1.41, 30.34], [-9.38, 2.08, 30.39], [0.76, 3.68, 29.44], [-1.05, 4.05, 29.38], [-3.06, 0.07, 46.49], [-4.72, 0.58, 46.71], [-4.84, 2.17, 45.87], [-6.63, 2.72, 45.78], [-2.52, 1.47, 43.95], [-4.31, 2.02, 44.01], [-4.42, 3.61, 43.07], [-6.22, 4.16, 43.05], [-2.94, 0.03, 41.27], [-4.73, 0.58, 41.28], [-4.86, 2.18, 40.34], [-6.65, 2.73, 40.33], [-2.51, 1.47, 38.54], [-4.3, 2.02, 38.55], [-4.43, 3.61, 37.61], [-6.23, 4.16, 37.6], [-2.94, 0.03, 35.81], [-4.73, 0.58, 35.83], [-4.86, 2.18, 34.88], [-6.65, 2.73, 34.87], [-2.51, 1.45, 33.08], [-4.31, 1.98, 33.1], [-4.47, 3.6, 32.18], [-6.24, 4.18, 32.15], [-2.92, 0.0, 30.21], [-4.74, 0.45, 30.32], [-4.87, 2.09, 29.51], [-6.63, 2.75, 29.55], [-6.9, 4.37, 46.49], [-8.56, 4.87, 46.71], [-0.14, 0.74, 45.87], [-1.93, 1.29, 45.78], [-8.08, 0.04, 43.95], [-9.86, 0.58, 44.01], [0.28, 2.18, 43.07], [-1.52, 2.73, 43.05], [-6.78, 4.33, 41.27], [-8.58, 4.88, 41.28], [-0.16, 0.75, 40.34], [-1.95, 1.3, 40.33], [-8.06, 0.03, 38.54], [-9.86, 0.58, 38.55], [0.27, 2.18, 37.61], [-1.53, 2.73, 37.6], [-6.78, 4.33, 35.81], [-8.58, 4.88, 35.83], [-0.16, 0.75, 34.88], [-1.95, 1.3, 34.87], [-8.06, 0.04, 33.09], [-9.85, 0.6, 33.1], [0.3, 2.21, 32.17], [-1.5, 2.72, 32.2], [-6.77, 4.41, 30.34], [-8.57, 5.01, 30.34], [-0.2, 0.93, 29.44], [-2.01, 1.41, 29.39]], "largest_force_eV_per_A": 0.045}, "run_times": ["structure search with the learned potential PET-MAD and D3 (232 atoms): 344 s on 16 vCPUs (AMD EPYC).", "r²SCAN+rVV10 potentials and edges of a bulk crystal in our DFT code, 2 runs (4 atoms): 4 s each on 16 vCPUs (AMD EPYC).", "HSE06 band edges of a bulk crystal in our DFT code, 2 runs (4 atoms): 8 to 13 s each on 16 vCPUs (Intel Xeon).", "r²SCAN+rVV10 relaxation of a slab in our DFT code, 3 runs (112 to 232 atoms): 42 to 640 s each on 16 vCPUs (AMD EPYC, Intel Xeon).", "r²SCAN+rVV10 single point of a slab in our DFT code, 3 runs (112 to 232 atoms): 22 to 354 s each on 16 vCPUs (AMD EPYC)."]}